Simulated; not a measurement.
{"formula": "MgP2", "space_group": "P2_1/c", "property": "Bader charges", "method": {"name": "r²SCAN, with Bader's analysis of the density", "program": "our DFT code", "known_error": "In our tests on over 100 crystals, our DFT code's and VASP's mean charges of an element differed by 0.01 e in the median, and by about 0.3 e at most, in perchlorates, where our DFT code's match a calculation with all the electrons."}, "notes": ["Sites are numbered by element in the order of the structure's list, and are given only where an element's atoms differ by 0.05 e or more.", "A Bader charge is not an oxidation state: in a salt it's usually smaller, and in an alloy it also counts how the atoms share the space.", "Our own script averages the atoms' charges, and gives any maximum of the density on a bond between two like atoms of a non-metal or metalloid to those atoms."], "values": {"mean_charges_e": {"Mg": 1.61, "P": -0.81}, "charges_of_unlike_sites_e": {"P1": -0.85, "P2": -0.78, "P3": -0.79, "P4": -0.8}, "mean_basin_volumes_Å3": {"Mg": 7.2, "P": 31.1}}, "structure": {"cell": {"a": 9.38, "b": 7.635, "c": 7.937, "beta": 102.34}, "sites": [["Mg", "4e", 0.0742, 0.2468, 0.3912], ["Mg", "4e", 0.3897, 0.6004, 0.2243], ["P", "4e", 0.0945, 0.7368, 0.901], ["P", "4e", 0.2321, 0.5267, 0.4498], ["P", "4e", 0.2464, 0.5164, 0.9161], ["P", "4e", 0.3679, 0.5625, 0.7109]], "relaxed_in": "r²SCAN", "starting_structure": "a guess, made by putting other elements into another crystal's structure, and relaxing or resizing it with learned potentials"}, "ground_state": {"method": "r²SCAN", "program": "our DFT code", "energy_above_hull_meV_per_atom": 64, "magnetic_order": "none"}, "notes_on_the_results": {"notes": ["The remaining notes are on the crystal's structure and ground state.", "At its size, the gap in r²SCAN is typically 20 to 40% too narrow, by our tests, and can be under half the real one."]}, "run_times": {"this_property": ["Our DFT code, r²SCAN single point with Bader charges (24 atoms, 72 k-points): 16 s on 16 vCPUs (AMD EPYC)."]}}